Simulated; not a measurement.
{"formula": "Hf3Se4", "space_group": "P6_3/m", "property": "plasma frequency and Fermi velocity", "method": {"name": "r²SCAN", "program": "The DFT code and BoltzTraP2 26.3.1", "known_error": "In our tests on 28 metals, its plasma frequencies missed the measured ones by 13% in the median and were mostly too high, most of all in the magnets Fe and FeSn, at 1.7 and 2.6 times the measured."}, "notes": ["BoltzTraP2 interpolated the bands from 522 irreducible k-points. The sums over the Fermi surface are at 300 K, without spin–orbit coupling. The plasma frequency is Drude's, unscreened. All electrons are taken to have one mean free path λ, which isn't calculated. Correlations that make electrons heavier are left out."], "caution": "The crystal's structure or ground state is in some doubt; see the notes after the results.", "values": {"plasma_frequency_eV": 2.0, "rms_fermi_velocity_1e5_m_per_s": 4.37, "resistivity_times_mean_free_path_1e-16_ohm_m2": 55.7, "lowest_plasma_frequency_eV": 1.65, "highest_plasma_frequency_eV": 2.15, "resistivity_times_mean_free_path_along_best_axis_1e-16_ohm_m2": 48.3, "resistivity_times_mean_free_path_along_worst_axis_1e-16_ohm_m2": 80.2}, "structure": {"cell": {"a": 10.305, "c": 3.704}, "sites": [["Hf", "6h", 0.4882, 0.1289, 0.25], ["Se", "2c", "1/3", "2/3", 0.25], ["Se", "6h", 0.3494, 0.2978, 0.25]], "relaxed_in": "r²SCAN", "starting_structure": "a guess, made by putting other elements into another crystal's structure, and relaxing or resizing it with learned potentials"}, "ground_state": {"method": "r²SCAN", "program": "dft", "energy_above_hull_meV_per_atom": 43, "magnetic_order": "none"}, "notes_on_the_results": {"notes": ["The plasma frequency is 2.15 eV in the ab plane and 1.65 along c, with a root mean square of 2.00. On their own k-mesh, these sums have 0.19 states per eV and atom at the Fermi level.", "The resistivity times λ is 48.3 × 10⁻¹⁶ Ω m² in the ab plane and 80.2 along c, with a harmonic mean of 55.7.", "The remaining notes are on the crystal's structure and ground state.", "Learned potentials relaxed some other structures of this formula and put them higher, and DFT didn't calculate them, so one may still be lower."]}, "run_times": {"this_property": ["r²SCAN single point with band energies, 7 runs (14 atoms, 176 k-points): from 11 s (bands at 35 k-points) to 68 s (bands at 522 k-points) on 16 vCPUs (AMD EPYC), summing to 4.5 min.", "BoltzTraP2, band interpolation and Boltzmann transport, 4 runs (14 atoms): from 3 s (7 bands, 35 irreducible k-points) to 6 s (7 bands, 195 irreducible k-points) on 4 vCPUs (Intel Xeon), summing to 17 s.", "Together these used 72 vCPU-minutes."]}}